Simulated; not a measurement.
{"formula": "BaPd2S3", "space_group": "P4_12_12", "property": "elastic stiffness", "method": {"name": "r²SCAN, from the stresses under strains of about 1% with the atoms relaxed, at 0 K", "program": "dft", "known_error": "In our tests of r²SCAN on semiconductors and insulators without moments, the bulk modulus was typically 6% from the measured one (167 crystals), and the shear modulus 4%, mostly too high (57)."}, "notes": ["The constants are the independent ones, in Voigt's notation, with x along a and y in the plane of a and b."], "caution": "Some of these results are doubtful; see the notes after them.", "structure": {"cell": {"a": 6.755, "c": 12.56}, "sites": [["Ba", "4a", 0.1928, 0.1928, 0], ["Pd", "8b", 0.0024, 0.2507, 0.3747], ["S", "4a", 0.7485, 0.7485, 0], ["S", "8b", 0.1826, 0.2527, 0.7499]], "relaxed_in": "r²SCAN", "starting_structure": "a guess, made by putting other elements into another crystal's structure, and relaxing or resizing it with learned potentials"}, "values": {"bulk_modulus_GPa": null, "shear_modulus_GPa": null, "young_modulus_GPa": null, "poisson_ratio": null, "elastically_stable": false, "elastic_constants_GPa": {"C11": 58.2, "C12": 59.4, "C13": 47.2, "C33": 116, "C44": 8.7, "C66": 4.4}, "density_g_per_cm3": 5.17}, "ground_state": {"method": "r²SCAN", "program": "dft", "energy_above_hull_meV_per_atom": 18, "magnetic_order": "none"}, "notes_on_the_results": {"notes": ["The crystal is mechanically unstable, and has no moduli: a strain in the proportions ε₁ = 1, ε₂ = −1 lowers its energy. That strain's stiffness is so near zero that a small error could reverse this.", "The remaining notes are on the crystal's structure and ground state.", "At its size, the gap in r²SCAN is typically 20 to 40% too narrow, by our tests, and can be under half the real one."]}, "run_times": {"this_property": ["r²SCAN relaxation in a fixed cell for the elastic constants, 5 runs (24 atoms, 100 k-points): from 28 s (3 steps) to 98 s (5 steps) on 16 vCPUs (AMD EPYC), summing to 5.6 min.", "r²SCAN single point for the elastic constants (24 atoms, 100 k-points): 53 s on 4 vCPUs (AMD EPYC).", "Together these used 93 vCPU-minutes."]}}